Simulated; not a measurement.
{"formula": "Ca2NbN3", "space_group": "Cmc2_1", "property": "effective masses", "method": {"name": "r²SCAN without spin–orbit coupling or phonons, as the bare bands' conductivity masses, averaged over each edge's carriers at 300 K", "program": "The DFT code and BoltzTraP2 26.3.1", "known_error": "We have no test on bands as narrow as its holes', whose masses depend strongly on the functional, and whose real carriers often hop as small polarons, while in our tests the electrons' masses of 12 semiconductors were 8% off HSE06's."}, "notes": ["A carrier's mass is the harmonic mean over directions.", "The distance to the next band is the least at one k-point, among the states within 0.1 eV of the edge.", "Coordinates of k are in the reciprocal axes of the conventional cell.", "The remaining notes are on the crystal's structure and ground state.", "The gap in r²SCAN is typically 20 to 30% too narrow, by our tests."], "caution": "The crystal's structure or ground state is in some doubt; see the notes after the results.", "values": {"electron_mass_mₑ": 1.3, "electron_masses_by_direction_mₑ": {"along c": 0.78, "along a": 2.0, "along b": 2.1}, "electron_density_of_states_mass_mₑ": 2.1, "effective_density_of_conduction_states_at_300_K_per_cm3": 7.6e+19, "conduction_bottom_at": "near k = (1, 0.28, 0)", "distance_to_the_next_conduction_band_eV": 0.04, "hole_mass_mₑ": 4.2, "hole_masses_by_direction_mₑ": {"along c": 2.2, "along a": 4.9, "along b": 16}, "hole_density_of_states_mass_mₑ": 6.0, "effective_density_of_valence_states_at_300_K_per_cm3": 3.7e+20, "valence_top_at": "near k = (0, 0.42, 0)", "distance_to_the_next_valence_band_eV": 0.07}, "structure": {"cell": {"a": 11.351, "b": 6.727, "c": 5.075}, "sites": [["Ca", "8b", 0.1645, 0.1638, 0], ["Nb", "4a", 0, 0.3402, 0.5336], ["N", "4a", 0, 0.3727, 0.9187], ["N", "8b", 0.1426, 0.191, 0.4792]], "relaxed_in": "r²SCAN", "starting_structure": "a guess, made by putting other elements into a known structure and scaling its cell"}, "ground_state": {"method": "r²SCAN", "program": "dft", "energy_above_hull_meV_per_atom": 0, "magnetic_order": "none"}, "notes_on_the_results": {"notes": ["The remaining notes are on the crystal's structure and ground state.", "The crystal's relaxation moved far from the starting structure."]}, "run_times": {"this_property": ["r²SCAN single point with band energies, 2 runs (12 atoms, 48 k-points): 8 s (bands at 2 k-points) and 25 s (bands at 58 k-points) on 4 vCPUs (Intel Xeon).", "r²SCAN single point with band energies, 4 runs (12 atoms, 48 k-points): from 11 s (bands at 224 k-points) to 12 s (bands at 254 k-points) on 16 vCPUs (AMD EPYC), summing to 45 s.", "BoltzTraP2, band interpolation and Boltzmann transport (12 atoms, 8 bands, 500 irreducible k-points): 6 s on 4 vCPUs (Intel Xeon).", "Together these used 15 vCPU-minutes."]}}